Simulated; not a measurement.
{"formula": "Y2Rh3IrSi4", "space_group": "P-4m2", "property": "Bader charges", "method": {"name": "r²SCAN, with Bader's analysis of the density", "program": "our DFT code", "known_error": "In our tests on over 100 crystals, our DFT code's and VASP's mean charges of an element differed by 0.01 e in the median, and by about 0.3 e at most, in perchlorates, where our DFT code's match a calculation with all the electrons."}, "notes": ["Sites are numbered by element in the order of the structure's list, and are given only where an element's atoms differ by 0.05 e or more.", "A Bader charge is not an oxidation state: in a salt it's usually smaller, and in an alloy it also counts how the atoms share the space.", "Our own script averages the atoms' charges, and gives any maximum of the density on a bond between two like atoms of a non-metal or metalloid to those atoms.", "Electrons between the atoms, as in an electride, count as an atom's unless the density has a maximum there.", "The values leave out spin–orbit coupling."], "structure": {"cell": {"a": 4.046, "c": 9.946}, "sites": [["Y", "2g", 0, 0.5, 0.2504], ["Rh", "1a", 0, 0, 0], ["Rh", "1b", 0.5, 0.5, 0], ["Rh", "1c", 0.5, 0.5, 0.5], ["Ir", "1d", 0, 0, 0.5], ["Si", "2g", 0, 0.5, 0.6278], ["Si", "2g", 0, 0.5, 0.873]], "relaxed_in": "r²SCAN", "starting_structure": "a guess, made by putting other elements into another crystal's structure, and relaxing or resizing it with learned potentials"}, "values": {"mean_charges_e": {"Y": 1.78, "Rh": -1.06, "Ir": -1.79, "Si": 0.35}, "charges_of_unlike_sites_e": {"Rh1": -1.1, "Rh2": -1.09, "Rh3": -0.99, "Si1": 0.49, "Si2": 0.22}, "mean_basin_volumes_Å3": {"Y": 14.6, "Rh": 18.8, "Ir": 22.3, "Si": 13.7}}, "ground_state": {"method": "r²SCAN", "program": "our DFT code", "energy_above_hull_meV_per_atom": 0, "magnetic_order": "none"}, "run_times": {"this_property": ["Our DFT code, r²SCAN single point with Bader charges (10 atoms, 576 k-points): 57 s on 4 vCPUs (AMD EPYC)."]}}